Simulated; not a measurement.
{"material": "F-43m CdSe(110) on Cmcm CaPtO₃(110)", "family": "junctions of semiconductors and insulators", "design": {"substrate": "CaPtO3", "film": "CdSe F-43m", "fit": 1}, "method": "One abrupt interface between two stoichiometric slabs in vacuum, at 0 K, with the film strained to the substrate. Indices are on the axes of each space group's standard setting. Each crystal was relaxed beforehand in r²SCAN+rVV10 in VASP. The learned potential PET-MAD ranked its faces and endings, and with D3 chose the arrangement, and but for magnetic metals and some other magnets set the film's thinning and inner displacements and each slab's far face, which DFT holds as they are. r²SCAN+rVV10 in our DFT code (PAW, 480 eV, dipole correction) relaxed up to 6 Å on each side of the interface, and the same atoms of each slab alone, for up to three pairs of endings. The values are those of the pair with the highest work of separation less the cost of its two cuts, which is the potential's less what the bare slabs gain in DFT. Band edges are those of the unstrained bulk crystals in HSE06, plus any spin–orbit shift from r²SCAN in VASP, lined up by the atoms' potentials in each slab's middle, and followed to the interface along any field there.", "check_against_measurements": {"summary": "The valence offsets were compared with published measurements on 103 pairs, whatever face was measured, and the conduction offsets on 40, many of them derived from measured gaps. They were 0.91 and 0.93 eV off (root mean square). Half of the valence offsets were within 0.38 eV, but 19 missed by over 1 eV, and the worst by 3.9 eV. Sorted afterwards, those with a face that is said to be made neutral by a partly filled plane, or with a warning of a field, did no better than predicting no change, and those with a gap of over 6 eV were about 1.2 eV off. The work and the dipole are unchecked. About a fifth of the library was added after this comparison: most of its magnets, ordered alloys and semimetals, every crystal of over 24 atoms, and those with Pr, Nd or a noble gas.", "properties": {"valence offset": {"bar": "missed, with a mean error in a change of 0.92 eV, against a bar of 0.35 and 1.76 for predicting no change", "least_change_taken_as_resolved": "0.95 eV"}, "conduction offset": {"bar": "missed, with a mean error in a change of 0.70 eV, against a bar of 0.35 and 1.42 for predicting no change", "least_change_taken_as_resolved": "0.95 eV"}}}, "known_limit": "Our DFT code often warns that a k-mesh, which is shifted off Γ, lacks the crystal's symmetry. For 107 bulk crystals with that warning, the HSE06 gaps were within 0.1 eV of VASP's. Its effect on the slabs is untested.", "warnings": ["Nothing tests how far the two crystals would react in time, or whether this interface could be grown. Other faces, endings or oxygen contents can give very different values."], "caution": "Some of these results are doubtful; see the notes after them.", "substrate": {"formula": "CaPtO3", "space_group": "Cmcm", "lattice_lengths_A": [3.142, 9.849, 7.357], "face": "(110)", "cells_in_the_ending": 1, "outer_planes_before_relaxing": "O₂, Ca at 0.4 Å, Pt₂O at 1.0 Å, O at 1.4 Å", "on_the_relaxed_bare_face": "each element's outermost atom lies at a depth of 0.0 Å for O, 0.4 Å for Ca and 1.1 Å for Pt", "hse06_gap_eV": 3.11, "r2scan_rvv10_gap_without_spin_orbit_coupling_eV": 1.64, "spin_orbit_coupling_included": true, "bare_ionisation_energy_eV": 6.28, "bare_electron_affinity_eV": 3.17}, "film": {"formula": "CdSe", "space_group": "F-43m", "lattice_lengths_A": [6.111, 6.111, 6.111], "face": "(110)", "cells_in_the_ending": 1, "outer_planes_before_relaxing": "CdSe, CdSe at 2.2 Å", "on_the_relaxed_bare_face": "each element's outermost atom lies at a depth of 0.0 Å for Se and 0.8 Å for Cd", "note": "The lattice lengths are the unstrained crystal's, and the bare levels the strained film's.", "hse06_gap_eV": 1.39, "r2scan_rvv10_gap_without_spin_orbit_coupling_eV": 1.01, "spin_orbit_coupling_included": true, "bare_ionisation_energy_eV": 6.15, "bare_electron_affinity_eV": 4.76}, "fit": "3 cells of CdSe(110) on 2 of CaPtO₃(110), with [1-1-2] along [001], in 76.1 Å² and 226 atoms; the film is strained by −1.7% and −2.3% in the plane and +2.1% along its normal", "values": {"valence_offset_eV": -0.37, "conduction_offset_eV": -2.09, "work_of_separation_J_per_m2": 1.08, "shortest_distance_across_A": 2.12, "interface_dipole_eV": -0.51, "alignment": "staggered (type II), with the lower conduction edge in CdSe and the higher valence edge in CaPtO₃"}, "standard_errors": {"valence_offset_eV": 0.2, "conduction_offset_eV": 0.2, "interface_dipole_eV": 0.2}, "definitions": {"valence_offset_eV": "The film's valence edge less the substrate's.", "conduction_offset_eV": "The film's conduction edge less the substrate's.", "work_of_separation_J_per_m2": "The energy to part the interface into two relaxed slabs, with the film still strained.", "shortest_distance_across_A": "The shortest distance between an atom of the substrate and one of the film.", "interface_dipole_eV": "How far joining raises the film's levels against the substrate's, from where a common vacuum level puts them.", "standard_errors": "Rough allowances for tied endings, a field in a slab, charge in r²SCAN's bands or a semimetal's gap on the k-mesh. They aren't statistical, and leave out the method's own error."}, "search": ["the learned potential PET-MAD, with D3's dispersion, relaxed 48 placings of 2 pairs of endings, and has a work of separation of 1.19 J/m² for this one", "CaPtO₃ ends, before relaxing and in one cell of its face, in O₂, Ca at 0.4 Å, Pt₂O at 1.0 Å, O at 1.4 Å", "CdSe ends, before relaxing and in one cell of its face, in CdSe, CdSe at 2.2 Å"], "other_endings": ["in the same DFT with CaPtO₃ ending in O, O at 0.8 Å, Ca at 1.1 Å, Pt₂O at 1.8 Å (the cut goes through a plane of O₂, and leaves it partly filled, with O), which ranks 0.18 J/m² behind: valence offset +0.93 eV, conduction offset −0.79 eV, dipole +0.32 eV and work of separation 1.07 J/m², with a bare ionisation energy of 6.75 eV for CaPtO₃ and Cd–O nearest across (its joined cell's furthest atom, of Cd, moved 1.80 Å; less sure, for states deep in a bare slab's gap and a rearranged joined cell)"], "bonding": "shortest distance across 2.12 Å (Cd–O, the film's atom first); contacts within 1.17 times their covalent radii and 0.7 Å of both atoms' shortest: Cd–O 7.9 per nm² at 2.12–2.44 Å, Se–Pt 2.6 per nm² at 2.51–2.56 Å, Cd–Pt 1.3 per nm² at 2.70 Å, Se–Ca 3.9 per nm² at 2.89–3.25 Å", "structure": {"cell_A": [[0.0, 7.357, 0.0], [-10.338, 0.0, 0.0], [0.0, 0.0, 60.48]], "symbols": "O O Ca O Pt Pt O Ca O O O O Ca O Pt Pt O Ca O O O O Ca O Pt Pt O Ca O O O O Ca O Pt Pt O Ca O O O O Ca O Pt Pt O Ca O O O O Ca O Pt Pt O Ca O O O O Ca O Pt Pt O Ca O O O O Ca O Pt Pt O Ca O O O O Ca O Pt Pt O Ca O O O O Ca O Pt Pt O Ca O O O O Ca O Pt Pt O Ca O O O O Ca O Pt Pt O Ca O O O O Ca O Pt Pt O Ca O O O O Ca O Pt Pt O Ca O O O O Ca O Pt Pt O Ca O O O O Ca O Pt Pt O Ca O O Cd Se Cd Se Cd Se Cd Se Cd Se Cd Se Cd Se Cd Se Cd Se Cd Se Cd Se Cd Se Cd Se Cd Se Cd Se Cd Se Cd Se Cd Se Cd Se Cd Se Cd Se Cd Se Cd Se Cd Se Cd Se Cd Se Cd Se Cd Se Cd Se Cd Se Cd Se Cd Se Cd Se", "substrate_atoms": 160, "positions_from_the_learned_potential_A": [[-1.87, 7.21, 6.83], [-1.87, 3.85, 6.83], [-0.74, 1.85, 7.25], [-3.98, 5.52, 7.55], [-3.35, 3.72, 8.01], [-3.35, 7.33, 8.01], [-2.69, 1.85, 8.3], [-0.92, 5.53, 8.27], [-0.05, 0.32, 9.05], [-0.05, 3.36, 9.05], [-2.92, 7.06, 9.93], [-2.92, 3.98, 9.93], [-1.7, 1.84, 10.29], [-0.19, 5.52, 10.6], [-4.61, 3.68, 10.96], [-4.61, 7.36, 10.96], [-3.84, 1.84, 11.24], [-2.2, 5.52, 11.66], [-1.13, 0.35, 12.08], [-1.13, 3.33, 12.08], [-3.88, 7.01, 12.85], [-3.88, 4.03, 12.85], [-2.73, 1.84, 13.22], [-1.17, 5.52, 13.71], [-0.39, 3.68, 13.96], [-0.39, 0.0, 13.96], [-4.78, 1.84, 14.21], [-3.23, 5.52, 14.71], [-2.08, 0.35, 15.07], [-2.08, 3.33, 15.07], [-4.83, 7.01, 15.84], [-4.83, 4.03, 15.84], [-3.68, 1.84, 16.21], [-2.13, 5.52, 16.71], [-1.35, 3.68, 16.95], [-1.35, 0.0, 16.95], [-0.57, 1.84, 17.2], [-4.18, 5.52, 17.7], [-3.04, 0.35, 18.07], [-3.04, 3.33, 18.07], [-0.62, 7.01, 18.84], [-0.62, 4.03, 18.84], [-4.64, 1.84, 19.2], [-3.08, 5.52, 19.7], [-2.3, 3.68, 19.95], [-2.3, 0.0, 19.95], [-1.52, 1.84, 20.2], [-5.14, 5.52, 20.69], [-3.99, 0.35, 21.06], [-3.99, 3.33, 21.06], [-1.57, 7.01, 21.83], [-1.57, 4.03, 21.83], [-0.42, 1.84, 22.2], [-4.04, 5.52, 22.69], [-3.26, 3.68, 22.94], [-3.26, 0.0, 22.94], [-2.48, 1.84, 23.19], [-0.92, 5.52, 23.69], [-4.95, 0.35, 24.05], [-4.95, 3.33, 24.05], [-2.53, 7.03, 24.83], [-2.51, 4.02, 24.82], [-1.42, 1.85, 25.23], [-4.96, 5.54, 25.66], [-4.23, 3.68, 25.94], [-4.21, 0.02, 25.97], [-3.46, 1.85, 26.26], [-1.9, 5.48, 26.65], [-0.71, 0.28, 26.98], [-0.7, 3.3, 27.11], [-3.49, 7.06, 27.88], [-3.51, 4.04, 27.83], [-2.53, 1.86, 28.4], [-0.75, 5.52, 28.61], [-5.14, 3.76, 29.04], [-5.2, 0.1, 29.03], [-4.49, 1.94, 29.46], [-2.71, 5.49, 29.67], [-1.62, 0.21, 29.97], [-1.67, 3.36, 30.12], [-7.04, 7.21, 6.83], [-7.04, 3.85, 6.83], [-5.91, 1.85, 7.25], [-9.15, 5.52, 7.55], [-8.52, 3.72, 8.01], [-8.52, 7.33, 8.01], [-7.86, 1.85, 8.3], [-6.09, 5.53, 8.27], [-5.22, 0.32, 9.05], [-5.22, 3.36, 9.05], [-8.09, 7.06, 9.93], [-8.09, 3.98, 9.93], [-6.87, 1.84, 10.29], [-5.36, 5.52, 10.6], [-9.78, 3.68, 10.96], [-9.78, 7.36, 10.96], [-9.01, 1.84, 11.24], [-7.37, 5.52, 11.66], [-6.3, 0.35, 12.08], [-6.3, 3.33, 12.08], [-9.04, 7.01, 12.85], [-9.04, 4.03, 12.85], [-7.9, 1.84, 13.22], [-6.34, 5.52, 13.71], [-5.56, 3.68, 13.96], [-5.56, 0.0, 13.96], [-9.95, 1.84, 14.21], [-8.4, 5.52, 14.71], [-7.25, 0.35, 15.07], [-7.25, 3.33, 15.07], [-10.0, 7.01, 15.84], [-10.0, 4.03, 15.84], [-8.85, 1.84, 16.21], [-7.3, 5.52, 16.71], [-6.52, 3.68, 16.95], [-6.52, 0.0, 16.95], [-5.74, 1.84, 17.2], [-9.35, 5.52, 17.7], [-8.21, 0.35, 18.07], [-8.21, 3.33, 18.07], [-5.78, 7.01, 18.84], [-5.78, 4.03, 18.84], [-9.81, 1.84, 19.2], [-8.25, 5.52, 19.7], [-7.47, 3.68, 19.95], [-7.47, 0.0, 19.95], [-6.69, 1.84, 20.2], [-10.31, 5.52, 20.69], [-9.16, 0.35, 21.06], [-9.16, 3.33, 21.06], [-6.74, 7.01, 21.83], [-6.74, 4.03, 21.83], [-5.59, 1.84, 22.2], [-9.21, 5.52, 22.69], [-8.43, 3.68, 22.94], [-8.43, 0.0, 22.94], [-7.65, 1.84, 23.19], [-6.09, 5.52, 23.69], [-10.12, 0.35, 24.05], [-10.12, 3.33, 24.05], [-7.69, 7.01, 24.81], [-7.73, 4.03, 24.81], [-6.56, 1.83, 25.19], [-10.15, 5.5, 25.67], [-9.39, 3.67, 25.94], [-9.37, 7.34, 25.9], [-8.63, 1.83, 26.19], [-6.99, 5.51, 26.66], [-5.88, 0.37, 27.07], [-5.99, 3.34, 26.82], [-8.62, 7.05, 27.74], [-8.66, 4.03, 27.83], [-7.54, 1.93, 28.18], [-5.88, 5.59, 28.67], [-10.32, 3.7, 29.01], [-10.34, 0.02, 28.88], [-9.63, 1.81, 29.52], [-7.92, 5.66, 29.54], [-7.02, 0.39, 29.84], [-6.87, 3.54, 30.1], [-8.61, 3.59, 52.89], [-7.61, 5.84, 53.65], [-8.34, 6.88, 51.37], [-0.63, 6.93, 51.17], [-8.37, 3.24, 48.98], [-7.54, 5.74, 49.08], [-8.33, 6.88, 46.83], [-0.62, 6.92, 46.83], [-8.33, 3.21, 44.63], [-7.51, 5.7, 44.63], [-8.33, 6.88, 42.42], [-0.62, 6.92, 42.42], [-8.33, 3.21, 40.22], [-7.51, 5.7, 40.21], [-8.33, 6.88, 38.01], [-0.62, 6.92, 38.01], [-8.38, 3.28, 35.86], [-7.41, 5.69, 35.91], [-8.74, 7.11, 34.13], [-0.93, 0.06, 33.56], [-7.76, 1.85, 31.21], [-8.04, 5.32, 32.38], [-5.16, 6.04, 52.89], [-4.17, 0.93, 53.65], [-4.89, 1.98, 51.37], [-7.52, 2.02, 51.17], [-4.92, 5.7, 48.98], [-4.1, 0.84, 49.08], [-4.89, 1.98, 46.83], [-7.51, 2.02, 46.83], [-4.89, 5.66, 44.63], [-4.06, 0.79, 44.63], [-4.89, 1.98, 42.42], [-7.51, 2.02, 42.42], [-4.89, 5.66, 40.22], [-4.06, 0.79, 40.21], [-4.89, 1.98, 38.01], [-7.51, 2.02, 38.01], [-4.79, 5.36, 35.64], [-4.11, 0.55, 35.88], [-4.83, 1.26, 33.45], [-7.39, 1.93, 33.76], [-5.49, 4.52, 31.62], [-4.47, 7.01, 31.39], [-1.72, 1.14, 52.89], [-0.72, 3.38, 53.65], [-1.45, 4.43, 51.37], [-4.07, 4.48, 51.17], [-1.47, 0.79, 48.98], [-0.65, 3.29, 49.08], [-1.44, 4.43, 46.83], [-4.06, 4.47, 46.83], [-1.44, 0.75, 44.63], [-0.62, 3.25, 44.63], [-1.44, 4.43, 42.42], [-4.06, 4.47, 42.42], [-1.44, 0.75, 40.22], [-0.62, 3.25, 40.21], [-1.44, 4.43, 38.01], [-4.06, 4.47, 38.01], [-1.53, 0.99, 35.97], [-0.65, 3.46, 35.66], [-1.5, 4.85, 33.44], [-3.92, 3.85, 33.61], [-1.16, 1.67, 31.45], [-9.93, 4.13, 31.5]], "relaxed_positions_A": [[-1.87, 7.21, 6.83], [-1.87, 3.85, 6.83], [-0.74, 1.85, 7.25], [-3.98, 5.52, 7.55], [-3.35, 3.72, 8.01], [-3.35, 7.33, 8.01], [-2.69, 1.85, 8.3], [-0.92, 5.53, 8.27], [-0.05, 0.32, 9.05], [-0.05, 3.36, 9.05], [-2.92, 7.06, 9.93], [-2.92, 3.98, 9.93], [-1.7, 1.84, 10.29], [-0.19, 5.52, 10.6], [-4.61, 3.68, 10.96], [-4.61, 7.36, 10.96], [-3.84, 1.84, 11.24], [-2.2, 5.52, 11.66], [-1.13, 0.35, 12.08], [-1.13, 3.33, 12.08], [-3.88, 7.01, 12.85], [-3.88, 4.03, 12.85], [-2.73, 1.84, 13.22], [-1.17, 5.52, 13.71], [-0.39, 3.68, 13.96], [-0.39, 0.0, 13.96], [-4.78, 1.84, 14.21], [-3.23, 5.52, 14.71], [-2.08, 0.35, 15.07], [-2.08, 3.33, 15.07], [-4.83, 7.01, 15.84], [-4.83, 4.03, 15.84], [-3.68, 1.84, 16.21], [-2.13, 5.52, 16.71], [-1.35, 3.68, 16.95], [-1.35, 0.0, 16.95], [-0.57, 1.84, 17.2], [-4.18, 5.52, 17.7], [-3.04, 0.35, 18.07], [-3.04, 3.33, 18.07], [-0.62, 7.01, 18.84], [-0.62, 4.03, 18.84], [-4.64, 1.84, 19.2], [-3.08, 5.52, 19.7], [-2.3, 3.68, 19.95], [-2.3, 0.0, 19.95], [-1.52, 1.84, 20.2], [-5.14, 5.52, 20.69], [-3.99, 0.35, 21.06], [-3.99, 3.33, 21.06], [-1.57, 7.01, 21.83], [-1.57, 4.03, 21.83], [-0.42, 1.84, 22.2], [-4.04, 5.52, 22.69], [-3.26, 3.68, 22.94], [-3.26, 0.0, 22.94], [-2.48, 1.84, 23.19], [-0.92, 5.52, 23.69], [-4.95, 0.35, 24.05], [-4.95, 3.33, 24.05], [-2.54, 7.02, 24.83], [-2.5, 4.03, 24.82], [-1.41, 1.85, 25.2], [-4.97, 5.53, 25.66], [-4.23, 3.68, 25.93], [-4.21, 0.01, 25.96], [-3.45, 1.85, 26.24], [-1.9, 5.5, 26.62], [-0.71, 0.31, 26.94], [-0.68, 3.28, 27.13], [-3.47, 7.04, 27.87], [-3.49, 4.04, 27.81], [-2.47, 1.84, 28.33], [-0.71, 5.5, 28.57], [-5.12, 3.73, 29.02], [-5.17, 0.09, 29.03], [-4.45, 1.93, 29.42], [-2.7, 5.47, 29.6], [-1.6, 0.18, 29.93], [-1.66, 3.33, 30.06], [-7.04, 7.21, 6.83], [-7.04, 3.85, 6.83], [-5.91, 1.85, 7.25], [-9.15, 5.52, 7.55], [-8.52, 3.72, 8.01], [-8.52, 7.33, 8.01], [-7.86, 1.85, 8.3], [-6.09, 5.53, 8.27], [-5.22, 0.32, 9.05], [-5.22, 3.36, 9.05], [-8.09, 7.06, 9.93], [-8.09, 3.98, 9.93], [-6.87, 1.84, 10.29], [-5.36, 5.52, 10.6], [-9.78, 3.68, 10.96], [-9.78, 7.36, 10.96], [-9.01, 1.84, 11.24], [-7.37, 5.52, 11.66], [-6.3, 0.35, 12.08], [-6.3, 3.33, 12.08], [-9.04, 7.01, 12.85], [-9.04, 4.03, 12.85], [-7.9, 1.84, 13.22], [-6.34, 5.52, 13.71], [-5.56, 3.68, 13.96], [-5.56, 0.0, 13.96], [-9.95, 1.84, 14.21], [-8.4, 5.52, 14.71], [-7.25, 0.35, 15.07], [-7.25, 3.33, 15.07], [-10.0, 7.01, 15.84], [-10.0, 4.03, 15.84], [-8.85, 1.84, 16.21], [-7.3, 5.52, 16.71], [-6.52, 3.68, 16.95], [-6.52, 0.0, 16.95], [-5.74, 1.84, 17.2], [-9.35, 5.52, 17.7], [-8.21, 0.35, 18.07], [-8.21, 3.33, 18.07], [-5.78, 7.01, 18.84], [-5.78, 4.03, 18.84], [-9.81, 1.84, 19.2], [-8.25, 5.52, 19.7], [-7.47, 3.68, 19.95], [-7.47, 0.0, 19.95], [-6.69, 1.84, 20.2], [-10.31, 5.52, 20.69], [-9.16, 0.35, 21.06], [-9.16, 3.33, 21.06], [-6.74, 7.01, 21.83], [-6.74, 4.03, 21.83], [-5.59, 1.84, 22.2], [-9.21, 5.52, 22.69], [-8.43, 3.68, 22.94], [-8.43, 0.0, 22.94], [-7.65, 1.84, 23.19], [-6.09, 5.52, 23.69], [-10.12, 0.35, 24.05], [-10.12, 3.33, 24.05], [-7.69, 7.0, 24.81], [-7.73, 4.04, 24.81], [-6.56, 1.83, 25.17], [-10.17, 5.5, 25.67], [-9.39, 3.67, 25.94], [-9.38, 7.34, 25.9], [-8.62, 1.83, 26.18], [-6.99, 5.5, 26.64], [-5.86, 0.37, 27.08], [-5.98, 3.33, 26.82], [-8.61, 7.03, 27.73], [-8.64, 4.04, 27.82], [-7.51, 1.92, 28.14], [-5.85, 5.57, 28.65], [-10.29, 3.69, 29.0], [-10.29, -0.02, 28.89], [-9.59, 1.8, 29.5], [-7.91, 5.65, 29.49], [-6.99, 0.38, 29.83], [-6.86, 3.52, 30.06], [-8.63, 3.6, 52.88], [-7.63, 5.84, 53.63], [-8.36, 6.89, 51.35], [-0.64, 6.93, 51.15], [-8.38, 3.25, 48.96], [-7.56, 5.74, 49.06], [-8.35, 6.89, 46.82], [-0.63, 6.93, 46.82], [-8.35, 3.21, 44.61], [-7.53, 5.7, 44.61], [-8.35, 6.89, 42.4], [-0.63, 6.93, 42.4], [-8.35, 3.21, 40.2], [-7.53, 5.7, 40.2], [-8.35, 6.89, 37.99], [-0.63, 6.93, 37.99], [-8.38, 3.26, 35.8], [-7.43, 5.68, 35.9], [-8.75, 7.1, 34.09], [-0.95, 0.06, 33.55], [-7.79, 1.85, 31.16], [-8.04, 5.28, 32.35], [-5.18, 6.05, 52.88], [-4.18, 0.94, 53.63], [-4.91, 1.98, 51.35], [-7.53, 2.03, 51.15], [-4.94, 5.7, 48.96], [-4.11, 0.84, 49.06], [-4.9, 1.98, 46.82], [-7.53, 2.02, 46.82], [-4.9, 5.66, 44.61], [-4.08, 0.8, 44.61], [-4.9, 1.98, 42.4], [-7.53, 2.02, 42.4], [-4.9, 5.66, 40.2], [-4.08, 0.8, 40.2], [-4.9, 1.98, 37.99], [-7.53, 2.02, 37.99], [-4.8, 5.38, 35.62], [-4.12, 0.58, 35.86], [-4.81, 1.27, 33.4], [-7.38, 1.91, 33.73], [-5.46, 4.51, 31.58], [-4.43, 6.99, 31.39], [-1.73, 1.14, 52.88], [-0.74, 3.39, 53.63], [-1.46, 4.44, 51.35], [-4.09, 4.48, 51.15], [-1.49, 0.79, 48.96], [-0.67, 3.29, 49.06], [-1.46, 4.43, 46.82], [-4.08, 4.48, 46.82], [-1.46, 0.76, 44.61], [-0.63, 3.25, 44.61], [-1.46, 4.43, 42.4], [-4.08, 4.48, 42.4], [-1.46, 0.76, 40.2], [-0.63, 3.25, 40.2], [-1.46, 4.43, 37.99], [-4.08, 4.48, 37.99], [-1.55, 1.0, 35.95], [-0.65, 3.47, 35.65], [-1.49, 4.84, 33.4], [-3.92, 3.86, 33.63], [-1.18, 1.64, 31.4], [-9.92, 4.08, 31.51]], "largest_force_eV_per_A": 0.038}, "notes_on_the_results": {"warnings": ["Alone, the slab of CaPtO₃ has states deep in its gap, as a face that isn't fully reconstructed does. Its bare levels, the dipole and the work may therefore be far from a real surface's, and so may the line-up where the crystals hardly bond.", "In r²SCAN's narrower gaps the two crystals' bands overlap, so charge that passes between them may make the offsets too small.", "The joined cell has rearranged, moving an atom of Cd in CdSe by 1.5 Å, and another search could end elsewhere."]}, "run_times": ["structure search with the learned potential PET-MAD and D3 (226 atoms): 720 s on 16 vCPUs (AMD EPYC).", "r²SCAN+rVV10 potentials and edges of a bulk crystal in our DFT code, 2 runs (2 to 10 atoms): 5 to 6 s each on 16 vCPUs (AMD EPYC, Intel Xeon).", "HSE06 band edges of a bulk crystal in our DFT code, 2 runs (2 to 10 atoms): 6 to 11 s each on 16 vCPUs (AMD EPYC, Intel Xeon).", "r²SCAN+rVV10 relaxation of a slab in our DFT code, 5 runs (66 to 226 atoms): 36 to 4,546 s each on 16 vCPUs (AMD EPYC, Intel Xeon).", "r²SCAN+rVV10 single point of a slab in our DFT code, 5 runs (66 to 226 atoms): 38 to 788 s each on 16 vCPUs (AMD EPYC)."]}